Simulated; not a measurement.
{"material": "Fm-3m BaS(100) on P-1 HfZrO₄(001) [baddeleyite (001)]", "family": "junctions of semiconductors and insulators", "design": {"substrate": "HfZrO4", "film": "BaS", "fit": 1}, "method": "One abrupt interface between two stoichiometric slabs in vacuum, at 0 K, with the film strained to the substrate. Indices are on the axes of each space group's standard setting. Each crystal was relaxed beforehand in r²SCAN+rVV10 in VASP. The learned potential PET-MAD ranked its faces and endings, and with D3 chose the arrangement, and but for magnetic metals and some other magnets set the film's thinning and inner displacements and each slab's far face, which DFT holds as they are. r²SCAN+rVV10 in our DFT code (PAW, 480 eV, dipole correction) relaxed up to 6 Å on each side of the interface, and the same atoms of each slab alone, for up to three pairs of endings. The values are those of the pair with the highest work of separation less the cost of its two cuts, which is the potential's less what the bare slabs gain in DFT. Band edges are those of the unstrained bulk crystals in HSE06, plus any spin–orbit shift from r²SCAN in VASP, lined up by the atoms' potentials in each slab's middle, and followed to the interface along any field there.", "check_against_measurements": {"summary": "The valence offsets were compared with published measurements on 103 pairs, whatever face was measured, and the conduction offsets on 40, many of them derived from measured gaps. They were 0.91 and 0.93 eV off (root mean square). Half of the valence offsets were within 0.38 eV, but 19 missed by over 1 eV, and the worst by 3.9 eV. Sorted afterwards, those with a face that is said to be made neutral by a partly filled plane, or with a warning of a field, did no better than predicting no change, and those with a gap of over 6 eV were about 1.2 eV off. The work and the dipole are unchecked. About a fifth of the library was added after this comparison: most of its magnets, ordered alloys and semimetals, every crystal of over 24 atoms, and those with Pr, Nd or a noble gas.", "properties": {"valence offset": {"bar": "missed, with a mean error in a change of 0.92 eV, against a bar of 0.35 and 1.76 for predicting no change", "least_change_taken_as_resolved": "0.95 eV"}, "conduction offset": {"bar": "missed, with a mean error in a change of 0.70 eV, against a bar of 0.35 and 1.42 for predicting no change", "least_change_taken_as_resolved": "0.95 eV"}}}, "known_limit": "Our DFT code often warns that a k-mesh, which is shifted off Γ, lacks the crystal's symmetry. For 107 bulk crystals with that warning, the HSE06 gaps were within 0.1 eV of VASP's. Its effect on the slabs is untested.", "warnings": ["HfZrO₄ is a small ordered cell, which stands for a crystal whose mixed atoms are usually disordered. Its gap and band edges may differ from a random one's by a few tenths of an eV.", "Nothing tests how far the two crystals would react in time, or whether this interface could be grown. Other faces, endings or oxygen contents can give very different values."], "caution": "Some of these results are doubtful; see the notes after them.", "substrate": {"formula": "HfZrO4", "space_group": "P-1", "lattice_lengths_A": [5.118, 5.194, 5.295], "face": "(001)", "cells_in_the_ending": 1, "outer_planes_before_relaxing": "O, ZrO at 0.8 Å, HfO at 1.6 Å, O₂ at 2.5 Å (the cut goes through a plane of O₂, and leaves it partly filled, with O)", "on_the_relaxed_bare_face": "each element's outermost atom lies at a depth of 0.0 Å for O, 0.9 Å for Zr and 1.2 Å for Hf", "hse06_gap_eV": 5.37, "r2scan_rvv10_gap_without_spin_orbit_coupling_eV": 4.29, "spin_orbit_coupling_included": true, "bare_ionisation_energy_eV": 8.3, "bare_electron_affinity_eV": 2.93}, "film": {"formula": "BaS", "space_group": "Fm-3m", "lattice_lengths_A": [6.388, 6.388, 6.388], "face": "(100)", "cells_in_the_ending": 1, "outer_planes_before_relaxing": "BaS, BaS at 3.2 Å", "on_the_relaxed_bare_face": "each element's outermost atom lies at a depth of 0.0 Å for S and 0.0 Å for Ba", "note": "The lattice lengths are the unstrained crystal's, and the bare levels the strained film's.", "hse06_gap_eV": 3.07, "r2scan_rvv10_gap_without_spin_orbit_coupling_eV": 2.5, "spin_orbit_coupling_included": true, "bare_ionisation_energy_eV": 5.09, "bare_electron_affinity_eV": 2.03}, "fit": "5 cells of BaS(100) on 4 of HfZrO₄(001), with [031] along [100], in 106.3 Å² and 252 atoms; the film is strained by +2.9% and +1.3% in the plane and −0.5% along its normal", "values": {"valence_offset_eV": 1.7, "conduction_offset_eV": -0.61, "work_of_separation_J_per_m2": 0.8, "shortest_distance_across_A": 2.49, "interface_dipole_eV": -1.5, "alignment": "straddling (type I), with the lower conduction edge in BaS and the higher valence edge in BaS"}, "standard_errors": {}, "definitions": {"valence_offset_eV": "The film's valence edge less the substrate's.", "conduction_offset_eV": "The film's conduction edge less the substrate's.", "work_of_separation_J_per_m2": "The energy to part the interface into two relaxed slabs, with the film still strained.", "shortest_distance_across_A": "The shortest distance between an atom of the substrate and one of the film.", "interface_dipole_eV": "How far joining raises the film's levels against the substrate's, from where a common vacuum level puts them."}, "search": ["the learned potential PET-MAD, with D3's dispersion, relaxed 32 placings of 2 pairs of endings, and has a work of separation of 0.85 J/m² for this one", "HfZrO₄ ends, before relaxing and in one cell of its face, in O, ZrO at 0.8 Å, HfO at 1.6 Å, O₂ at 2.5 Å (the cut goes through a plane of O₂, and leaves it partly filled, with O)", "BaS ends, before relaxing and in one cell of its face, in BaS, BaS at 3.2 Å", "HfZrO₄'s indices are on its ordered cell's axes, and its (001) is the (001) face of its parent baddeleyite"], "other_endings": ["in the same DFT with HfZrO₄ ending in O, HfO at 0.8 Å, ZrO at 1.5 Å, O₂ at 2.5 Å (the cut goes through a plane of O₂, and leaves it partly filled, with O), which ranks 0.20 J/m² behind: valence offset +1.84 eV, conduction offset −0.46 eV, dipole −1.42 eV and work of separation 0.65 J/m², with a bare ionisation energy of 8.36 eV for HfZrO₄ and S–Hf nearest across (its joined cell's furthest atom, of O, moved 0.94 Å)"], "bonding": "shortest distance across 2.49 Å (S–Zr, the film's atom first); contacts within 1.17 times their covalent radii and 0.7 Å of both atoms' shortest: S–Zr 1.9 per nm² at 2.49–2.66 Å, Ba–O 7.5 per nm² at 2.69–3.21 Å", "structure": {"cell_A": [[10.236, 0.0, 0.0], [0.025, 10.387, 0.0], [0.0, 0.0, 51.84]], "symbols": "O O Zr Hf O O O O Hf Zr O O O O Zr Hf O O O O Hf Zr O O O O Zr Hf O O O O Hf Zr O O O O Zr Hf O O O O Hf Zr O O O O Zr Hf O O O O Hf Zr O O O O Zr Hf O O O O Hf Zr O O O O Zr Hf O O O O Hf Zr O O O O Zr Hf O O O O Hf Zr O O O O Zr Hf O O O O Hf Zr O O O O Zr Hf O O O O Hf Zr O O O O Zr Hf O O O O Hf Zr O O O O Zr Hf O O O O Hf Zr O O O O Zr Hf O O O O Hf Zr O O O O Zr Hf O O O O Hf Zr O O O O Zr Hf O O O O Hf Zr O O O O Zr Hf O O O O Hf Zr O O Ba S Ba S Ba S Ba S Ba S Ba S Ba S Ba S Ba S Ba S Ba S Ba S Ba S Ba S Ba S Ba S Ba S Ba S Ba S Ba S Ba S Ba S Ba S Ba S Ba S Ba S Ba S Ba S Ba S Ba S", "substrate_atoms": 192, "positions_from_the_learned_potential_A": [[2.81, 3.72, 6.55], [5.11, 1.07, 6.9], [1.57, 5.01, 7.45], [3.94, 2.48, 7.73], [0.36, 3.68, 8.21], [2.36, 1.36, 8.62], [2.75, 4.0, 9.12], [4.69, 1.72, 9.66], [1.27, 2.86, 10.04], [3.51, 0.26, 10.42], [0.07, 4.31, 10.78], [1.92, 1.36, 11.38], [2.39, 3.86, 11.69], [4.22, 0.89, 12.37], [0.84, 5.0, 12.65], [3.05, 2.41, 13.07], [4.78, 3.48, 13.35], [1.48, 1.3, 14.06], [1.98, 3.94, 14.27], [3.81, 1.76, 14.98], [0.41, 2.83, 15.25], [2.62, 0.24, 15.68], [4.36, 4.34, 15.96], [1.04, 1.37, 16.67], [1.56, 3.86, 16.88], [3.35, 0.88, 17.6], [5.09, 4.99, 17.87], [2.19, 2.4, 18.3], [3.91, 3.47, 18.58], [0.62, 1.28, 19.28], [1.12, 3.93, 19.5], [2.94, 1.75, 20.2], [4.67, 2.82, 20.48], [1.76, 0.23, 20.9], [3.5, 4.33, 21.18], [0.22, 1.36, 21.87], [0.7, 3.88, 22.21], [2.58, 0.99, 22.78], [4.24, 4.98, 23.13], [1.39, 2.43, 23.56], [3.05, 3.61, 24.05], [5.06, 1.27, 24.39], [0.28, 3.87, 25.0], [2.35, 1.64, 25.44], [4.12, 2.67, 25.69], [1.1, 0.17, 25.94], [4.54, 4.05, 27.06], [5.04, 1.31, 26.98], [2.82, 8.91, 6.55], [5.12, 6.27, 6.9], [1.58, 10.2, 7.45], [3.95, 7.67, 7.73], [0.37, 8.87, 8.21], [2.37, 6.55, 8.62], [2.76, 9.19, 9.12], [4.7, 6.92, 9.66], [1.28, 8.05, 10.04], [3.52, 5.45, 10.42], [0.08, 9.5, 10.78], [1.93, 6.55, 11.38], [2.41, 9.05, 11.69], [4.23, 6.09, 12.37], [0.85, 10.19, 12.65], [3.06, 7.6, 13.07], [4.79, 8.67, 13.35], [1.5, 6.49, 14.06], [1.99, 9.14, 14.27], [3.82, 6.95, 14.98], [0.43, 8.02, 15.25], [2.64, 5.43, 15.68], [4.38, 9.54, 15.96], [1.06, 6.56, 16.67], [1.57, 9.05, 16.88], [3.37, 6.08, 17.6], [5.11, 10.18, 17.87], [2.2, 7.59, 18.3], [3.93, 8.66, 18.58], [0.63, 6.48, 19.28], [1.13, 9.13, 19.5], [2.96, 6.94, 20.2], [4.68, 8.01, 20.48], [1.77, 5.42, 20.9], [3.51, 9.53, 21.18], [0.2, 6.55, 21.88], [0.68, 9.05, 22.17], [2.53, 6.12, 22.8], [4.24, 10.18, 23.08], [1.27, 7.54, 23.51], [2.9, 8.79, 23.86], [4.83, 6.44, 24.49], [0.16, 9.04, 24.89], [2.11, 6.73, 25.41], [3.67, 7.99, 25.68], [0.77, 5.5, 26.18], [2.52, 9.28, 26.72], [4.68, 6.99, 27.04], [7.93, 3.72, 6.55], [10.22, 1.07, 6.9], [6.69, 5.01, 7.45], [9.06, 2.48, 7.73], [5.48, 3.68, 8.21], [7.48, 1.36, 8.62], [7.87, 4.0, 9.12], [9.81, 1.72, 9.66], [6.38, 2.86, 10.04], [8.62, 0.26, 10.42], [5.19, 4.31, 10.78], [7.04, 1.36, 11.38], [7.51, 3.86, 11.69], [9.33, 0.89, 12.37], [5.96, 5.0, 12.65], [8.17, 2.41, 13.07], [9.89, 3.48, 13.35], [6.6, 1.3, 14.06], [7.1, 3.94, 14.27], [8.92, 1.76, 14.98], [5.53, 2.83, 15.25], [7.74, 0.24, 15.68], [9.48, 4.34, 15.96], [6.16, 1.37, 16.67], [6.67, 3.86, 16.88], [8.47, 0.88, 17.6], [10.21, 4.99, 17.87], [7.3, 2.4, 18.3], [9.03, 3.47, 18.58], [5.74, 1.28, 19.28], [6.23, 3.93, 19.5], [8.06, 1.75, 20.2], [9.79, 2.82, 20.48], [6.88, 0.23, 20.9], [8.62, 4.33, 21.18], [5.33, 1.35, 21.87], [5.83, 3.86, 22.11], [7.68, 0.93, 22.76], [9.32, 4.97, 23.13], [6.54, 2.45, 23.46], [8.27, 3.44, 23.92], [10.18, 1.23, 24.41], [5.56, 3.9, 24.72], [7.47, 1.51, 25.33], [8.95, 2.72, 25.89], [6.23, 0.14, 25.97], [7.88, 4.14, 26.74], [10.13, 1.31, 27.01], [7.94, 8.91, 6.55], [10.24, 6.27, 6.9], [6.7, 10.2, 7.45], [9.07, 7.67, 7.73], [5.49, 8.87, 8.21], [7.49, 6.55, 8.62], [7.88, 9.19, 9.12], [9.82, 6.92, 9.66], [6.4, 8.05, 10.04], [8.64, 5.45, 10.42], [5.2, 9.5, 10.78], [7.05, 6.55, 11.38], [7.52, 9.05, 11.69], [9.35, 6.09, 12.37], [5.97, 10.19, 12.65], [8.18, 7.6, 13.07], [9.91, 8.67, 13.35], [6.61, 6.49, 14.06], [7.11, 9.14, 14.27], [8.94, 6.95, 14.98], [5.55, 8.02, 15.25], [7.75, 5.43, 15.68], [9.49, 9.54, 15.96], [6.18, 6.56, 16.67], [6.69, 9.05, 16.88], [8.48, 6.08, 17.6], [10.22, 10.18, 17.87], [7.32, 7.59, 18.3], [9.04, 8.66, 18.58], [5.75, 6.48, 19.28], [6.25, 9.13, 19.5], [8.07, 6.94, 20.2], [9.8, 8.01, 20.48], [6.89, 5.42, 20.9], [8.63, 9.53, 21.18], [5.32, 6.54, 21.9], [5.8, 9.04, 22.17], [7.64, 6.1, 22.81], [9.34, 10.17, 23.12], [6.4, 7.51, 23.56], [8.01, 8.78, 23.96], [9.95, 6.46, 24.44], [5.28, 9.09, 24.83], [7.19, 6.76, 25.43], [8.75, 7.94, 25.78], [5.91, 5.41, 26.45], [7.62, 9.28, 26.82], [9.67, 6.64, 27.04], [6.09, 6.12, 45.28], [7.12, 9.23, 45.29], [7.12, 9.24, 42.17], [6.09, 6.12, 42.18], [6.09, 6.13, 38.99], [7.12, 9.24, 38.99], [7.12, 9.24, 35.81], [6.09, 6.13, 35.81], [6.08, 6.08, 32.54], [7.13, 9.19, 32.7], [7.21, 9.2, 29.5], [6.12, 5.94, 29.35], [8.13, 1.96, 45.28], [9.16, 5.08, 45.29], [9.16, 5.09, 42.17], [8.12, 1.97, 42.18], [8.12, 1.97, 38.99], [9.15, 5.09, 38.99], [9.15, 5.09, 35.81], [8.12, 1.97, 35.81], [8.1, 1.97, 32.62], [9.19, 5.08, 32.61], [8.98, 5.11, 29.27], [8.1, 1.9, 29.6], [1.99, 4.04, 45.28], [3.02, 7.16, 45.29], [3.02, 7.16, 42.17], [1.99, 4.05, 42.18], [1.99, 4.05, 38.99], [3.02, 7.16, 38.99], [3.02, 7.16, 35.81], [1.99, 4.05, 35.81], [1.98, 4.08, 32.69], [3.03, 7.1, 32.6], [3.08, 7.39, 29.24], [1.57, 4.31, 28.22], [4.05, 10.27, 45.28], [5.06, 3.0, 45.29], [5.06, 3.01, 42.17], [4.05, 10.28, 42.18], [4.05, 10.28, 38.99], [5.06, 3.01, 38.99], [5.06, 3.01, 35.81], [4.05, 10.28, 35.81], [4.06, 10.26, 32.66], [4.99, 3.03, 32.64], [5.18, 2.77, 29.29], [4.09, 10.23, 29.7], [10.19, 8.19, 45.28], [0.96, 0.93, 45.29], [0.96, 0.93, 42.17], [10.19, 8.2, 42.18], [10.19, 8.2, 38.99], [0.96, 0.93, 38.99], [0.96, 0.93, 35.81], [10.19, 8.2, 35.81], [10.21, 8.2, 32.61], [0.96, 1.04, 32.68], [0.86, 0.95, 29.51], [10.25, 8.4, 29.61]], "relaxed_positions_A": [[2.81, 3.72, 6.55], [5.11, 1.07, 6.9], [1.57, 5.01, 7.45], [3.94, 2.48, 7.73], [0.36, 3.68, 8.21], [2.36, 1.36, 8.62], [2.75, 4.0, 9.12], [4.69, 1.72, 9.66], [1.27, 2.86, 10.04], [3.51, 0.26, 10.42], [0.07, 4.31, 10.78], [1.92, 1.36, 11.38], [2.39, 3.86, 11.69], [4.22, 0.89, 12.37], [0.84, 5.0, 12.65], [3.05, 2.41, 13.07], [4.78, 3.48, 13.35], [1.48, 1.3, 14.06], [1.98, 3.94, 14.27], [3.81, 1.76, 14.98], [0.41, 2.83, 15.25], [2.62, 0.24, 15.68], [4.36, 4.34, 15.96], [1.04, 1.37, 16.67], [1.56, 3.86, 16.88], [3.35, 0.88, 17.6], [5.09, 4.99, 17.87], [2.19, 2.4, 18.3], [3.91, 3.47, 18.58], [0.62, 1.28, 19.28], [1.12, 3.93, 19.5], [2.94, 1.75, 20.2], [4.67, 2.82, 20.48], [1.76, 0.23, 20.9], [3.5, 4.33, 21.18], [0.22, 1.36, 21.86], [0.7, 3.87, 22.19], [2.58, 1.0, 22.77], [4.25, 4.99, 23.14], [1.4, 2.44, 23.56], [3.02, 3.65, 24.06], [5.05, 1.27, 24.39], [0.27, 3.88, 24.98], [2.36, 1.65, 25.43], [4.13, 2.71, 25.69], [1.12, 0.17, 25.94], [4.62, 4.08, 27.06], [5.04, 1.36, 26.97], [2.82, 8.91, 6.55], [5.12, 6.27, 6.9], [1.58, 10.2, 7.45], [3.95, 7.67, 7.73], [0.37, 8.87, 8.21], [2.37, 6.55, 8.62], [2.76, 9.19, 9.12], [4.7, 6.92, 9.66], [1.28, 8.05, 10.04], [3.52, 5.45, 10.42], [0.08, 9.5, 10.78], [1.93, 6.55, 11.38], [2.41, 9.05, 11.69], [4.23, 6.09, 12.37], [0.85, 10.19, 12.65], [3.06, 7.6, 13.07], [4.79, 8.67, 13.35], [1.5, 6.49, 14.06], [1.99, 9.14, 14.27], [3.82, 6.95, 14.98], [0.43, 8.02, 15.25], [2.64, 5.43, 15.68], [4.38, 9.54, 15.96], [1.06, 6.56, 16.67], [1.57, 9.05, 16.88], [3.37, 6.08, 17.6], [5.11, 10.18, 17.87], [2.2, 7.59, 18.3], [3.93, 8.66, 18.58], [0.63, 6.48, 19.28], [1.13, 9.13, 19.5], [2.96, 6.94, 20.2], [4.68, 8.01, 20.48], [1.77, 5.42, 20.9], [3.51, 9.53, 21.18], [0.19, 6.55, 21.87], [0.68, 9.05, 22.16], [2.51, 6.12, 22.79], [4.24, 10.18, 23.09], [1.27, 7.54, 23.51], [2.88, 8.81, 23.85], [4.78, 6.5, 24.41], [0.15, 9.04, 24.88], [2.1, 6.74, 25.41], [3.69, 7.98, 25.67], [0.76, 5.5, 26.17], [2.55, 9.29, 26.7], [4.71, 7.02, 27.04], [7.93, 3.72, 6.55], [10.22, 1.07, 6.9], [6.69, 5.01, 7.45], [9.06, 2.48, 7.73], [5.48, 3.68, 8.21], [7.48, 1.36, 8.62], [7.87, 4.0, 9.12], [9.81, 1.72, 9.66], [6.38, 2.86, 10.04], [8.62, 0.26, 10.42], [5.19, 4.31, 10.78], [7.04, 1.36, 11.38], [7.51, 3.86, 11.69], [9.33, 0.89, 12.37], [5.96, 5.0, 12.65], [8.17, 2.41, 13.07], [9.89, 3.48, 13.35], [6.6, 1.3, 14.06], [7.1, 3.94, 14.27], [8.92, 1.76, 14.98], [5.53, 2.83, 15.25], [7.74, 0.24, 15.68], [9.48, 4.34, 15.96], [6.16, 1.37, 16.67], [6.67, 3.86, 16.88], [8.47, 0.88, 17.6], [10.21, 4.99, 17.87], [7.3, 2.4, 18.3], [9.03, 3.47, 18.58], [5.74, 1.28, 19.28], [6.23, 3.93, 19.5], [8.06, 1.75, 20.2], [9.79, 2.82, 20.48], [6.88, 0.23, 20.9], [8.62, 4.33, 21.18], [5.33, 1.36, 21.86], [5.83, 3.86, 22.08], [7.67, 0.91, 22.76], [9.31, 4.96, 23.13], [6.53, 2.45, 23.46], [8.27, 3.43, 23.9], [10.19, 1.23, 24.4], [5.54, 3.88, 24.67], [7.46, 1.51, 25.34], [8.96, 2.71, 25.89], [6.21, 0.15, 25.99], [7.93, 4.15, 26.77], [10.14, 1.33, 26.99], [7.94, 8.91, 6.55], [10.24, 6.27, 6.9], [6.7, 10.2, 7.45], [9.07, 7.67, 7.73], [5.49, 8.87, 8.21], [7.49, 6.55, 8.62], [7.88, 9.19, 9.12], [9.82, 6.92, 9.66], [6.4, 8.05, 10.04], [8.64, 5.45, 10.42], [5.2, 9.5, 10.78], [7.05, 6.55, 11.38], [7.52, 9.05, 11.69], [9.35, 6.09, 12.37], [5.97, 10.19, 12.65], [8.18, 7.6, 13.07], [9.91, 8.67, 13.35], [6.61, 6.49, 14.06], [7.11, 9.14, 14.27], [8.94, 6.95, 14.98], [5.55, 8.02, 15.25], [7.75, 5.43, 15.68], [9.49, 9.54, 15.96], [6.18, 6.56, 16.67], [6.69, 9.05, 16.88], [8.48, 6.08, 17.6], [10.22, 10.18, 17.87], [7.32, 7.59, 18.3], [9.04, 8.66, 18.58], [5.75, 6.48, 19.28], [6.25, 9.13, 19.5], [8.07, 6.94, 20.2], [9.8, 8.01, 20.48], [6.89, 5.42, 20.9], [8.63, 9.53, 21.18], [5.33, 6.54, 21.87], [5.8, 9.03, 22.16], [7.63, 6.08, 22.81], [9.34, 10.17, 23.12], [6.39, 7.5, 23.56], [8.01, 8.76, 23.94], [9.95, 6.46, 24.42], [5.28, 9.11, 24.82], [7.16, 6.75, 25.43], [8.73, 7.93, 25.77], [6.02, 5.44, 26.67], [7.63, 9.28, 26.8], [9.66, 6.64, 27.02], [6.13, 6.11, 45.28], [7.17, 9.23, 45.28], [7.17, 9.23, 42.17], [6.13, 6.12, 42.18], [6.13, 6.12, 38.98], [7.16, 9.23, 38.98], [7.16, 9.23, 35.81], [6.13, 6.12, 35.81], [6.13, 6.08, 32.57], [7.18, 9.17, 32.67], [7.27, 9.22, 29.51], [6.23, 5.92, 29.28], [8.17, 1.95, 45.28], [9.2, 5.07, 45.28], [9.21, 5.08, 42.17], [8.17, 1.96, 42.18], [8.17, 1.96, 38.98], [9.2, 5.08, 38.98], [9.2, 5.08, 35.81], [8.17, 1.96, 35.81], [8.15, 1.97, 32.64], [9.24, 5.07, 32.58], [9.1, 5.1, 29.32], [8.16, 1.91, 29.6], [2.03, 4.03, 45.28], [3.07, 7.15, 45.28], [3.07, 7.16, 42.17], [2.03, 4.04, 42.18], [2.03, 4.04, 38.98], [3.06, 7.16, 38.98], [3.06, 7.16, 35.81], [2.03, 4.04, 35.81], [2.04, 4.07, 32.73], [3.09, 7.08, 32.55], [3.11, 7.41, 29.24], [1.65, 4.31, 28.16], [4.1, 10.26, 45.28], [5.1, 2.99, 45.28], [5.11, 3.0, 42.17], [4.1, 10.27, 42.18], [4.1, 10.27, 38.98], [5.1, 3.0, 38.98], [5.1, 3.0, 35.81], [4.1, 10.27, 35.81], [4.1, 10.26, 32.67], [5.04, 3.04, 32.59], [5.23, 2.74, 29.31], [4.16, 10.22, 29.69], [10.23, 8.19, 45.28], [1.0, 0.92, 45.28], [1.01, 0.92, 42.17], [10.23, 8.19, 42.18], [10.23, 8.19, 38.98], [1.0, 0.92, 38.98], [1.0, 0.92, 35.81], [10.23, 8.19, 35.81], [10.26, 8.19, 32.63], [1.01, 1.03, 32.65], [0.92, 0.94, 29.51], [10.31, 8.4, 29.61]], "largest_force_eV_per_A": 0.035}, "notes_on_the_results": {"warnings": ["HfZrO₄'s bare levels, and so the dipole, are those of its partly filled plane, and may be far from a real surface's. So may the line-up, where the crystals hardly bond.", "The joined cell has rearranged, moving an atom of O in HfZrO₄ by 2.1 Å and an atom of S in BaS by 1.4 Å, and another search could end elsewhere."]}, "run_times": ["structure search with the learned potential PET-MAD and D3 (252 atoms): 559 s on 16 vCPUs (AMD EPYC).", "r²SCAN+rVV10 potentials and edges of a bulk crystal in our DFT code, 2 runs (2 to 12 atoms): 5 to 6 s each on 16 vCPUs (AMD EPYC).", "HSE06 band edges of a bulk crystal in our DFT code, 2 runs (2 to 12 atoms): 8 to 9 s each on 16 vCPUs (AMD EPYC).", "r²SCAN+rVV10 relaxation of a slab in our DFT code, 5 runs (60 to 252 atoms): 37 to 1,562 s each on 16 vCPUs (AMD EPYC, Intel Xeon).", "r²SCAN+rVV10 single point of a slab in our DFT code, 5 runs (60 to 252 atoms): 29 to 293 s each on 16 vCPUs (Intel Xeon)."]}